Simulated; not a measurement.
{"material": "P2₁/c Ba₂TiO₄(10-1) on F-43m GaSb(110)", "family": "junctions of semiconductors and insulators", "design": {"substrate": "GaSb", "film": "Ba2TiO4", "fit": 1}, "method": "One abrupt interface between two stoichiometric slabs in vacuum, at 0 K, with the film strained to the substrate. Indices are on the axes of each space group's standard setting. Each crystal was relaxed beforehand in r²SCAN+rVV10 in VASP. The learned potential PET-MAD ranked its faces and endings, and with D3 chose the arrangement, and but for magnetic metals and some other magnets set the film's thinning and inner displacements and each slab's far face, which DFT holds as they are. r²SCAN+rVV10 in our DFT code (PAW, 480 eV, dipole correction) relaxed up to 6 Å on each side of the interface, and the same atoms of each slab alone, for up to three pairs of endings. The values are those of the pair with the highest work of separation less the cost of its two cuts, which is the potential's less what the bare slabs gain in DFT. Band edges are those of the unstrained bulk crystals in HSE06, plus any spin–orbit shift from r²SCAN in VASP, lined up by the atoms' potentials in each slab's middle, and followed to the interface along any field there.", "check_against_measurements": {"summary": "The valence offsets were compared with published measurements on 103 pairs, whatever face was measured, and the conduction offsets on 40, many of them derived from measured gaps. They were 0.91 and 0.93 eV off (root mean square). Half of the valence offsets were within 0.38 eV, but 19 missed by over 1 eV, and the worst by 3.9 eV. Sorted afterwards, those with a face that is said to be made neutral by a partly filled plane, or with a warning of a field, did no better than predicting no change, and those with a gap of over 6 eV were about 1.2 eV off. The work and the dipole are unchecked. About a fifth of the library was added after this comparison: most of its magnets, ordered alloys and semimetals, every crystal of over 24 atoms, and those with Pr, Nd or a noble gas.", "properties": {"valence offset": {"bar": "missed, with a mean error in a change of 0.92 eV, against a bar of 0.35 and 1.76 for predicting no change", "least_change_taken_as_resolved": "0.95 eV"}, "conduction offset": {"bar": "missed, with a mean error in a change of 0.70 eV, against a bar of 0.35 and 1.42 for predicting no change", "least_change_taken_as_resolved": "0.95 eV"}}}, "known_limit": "Our DFT code often warns that a k-mesh, which is shifted off Γ, lacks the crystal's symmetry. For 107 bulk crystals with that warning, the HSE06 gaps were within 0.1 eV of VASP's. Its effect on the slabs is untested.", "warnings": ["Only those faces of Ba₂TiO₄ that have small cells were tried, so it may have one of lower energy.", "Nothing tests how far the two crystals would react in time, or whether this interface could be grown. Other faces, endings or oxygen contents can give very different values."], "caution": "Some of these results are doubtful; see the notes after them.", "substrate": {"formula": "GaSb", "space_group": "F-43m", "lattice_lengths_A": [6.11, 6.11, 6.11], "face": "(110)", "cells_in_the_ending": 1, "outer_planes_before_relaxing": "GaSb, GaSb at 2.2 Å", "on_the_relaxed_bare_face": "each element's outermost atom lies at a depth of 0.0 Å for Sb and 0.8 Å for Ga", "hse06_gap_eV": 0.61, "r2scan_rvv10_gap_without_spin_orbit_coupling_eV": 0.49, "spin_orbit_coupling_included": true, "bare_ionisation_energy_eV": 4.57, "bare_electron_affinity_eV": 3.95}, "film": {"formula": "Ba2TiO4", "space_group": "P2_1/c", "lattice_lengths_A": [6.095, 7.654, 11.82], "face": "(10-1)", "cells_in_the_ending": 1, "outer_planes_before_relaxing": "O₂, O₂ at 1.2 Å, Ba₄Ti₂ at 1.5 Å, O₂ at 1.8 Å (the cut goes through a plane of O₄, and leaves it partly filled, with O₂)", "on_the_relaxed_bare_face": "each element's outermost atom lies at a depth of 0.0 Å for O, 0.5 Å for Ba and 1.2 Å for Ti", "note": "The lattice lengths are the unstrained crystal's, and the bare levels the strained film's.", "hse06_gap_eV": 5.76, "r2scan_rvv10_gap_without_spin_orbit_coupling_eV": 4.77, "spin_orbit_coupling_included": true, "bare_ionisation_energy_eV": 6.05, "bare_electron_affinity_eV": 0.28}, "fit": "1 cell of Ba₂TiO₄(10-1) on 3 of GaSb(110), with [010] along [1-1-2], in 79.2 Å² and 150 atoms; the film is strained by +0.8% and −2.2% in the plane and +0.8% along its normal", "values": {"valence_offset_eV": -3.55, "conduction_offset_eV": 1.6, "work_of_separation_J_per_m2": 0.88, "shortest_distance_across_A": 1.88, "interface_dipole_eV": -2.07, "alignment": "straddling (type I), with the lower conduction edge in GaSb and the higher valence edge in GaSb"}, "standard_errors": {}, "definitions": {"valence_offset_eV": "The film's valence edge less the substrate's.", "conduction_offset_eV": "The film's conduction edge less the substrate's.", "work_of_separation_J_per_m2": "The energy to part the interface into two relaxed slabs, with the film still strained.", "shortest_distance_across_A": "The shortest distance between an atom of the substrate and one of the film.", "interface_dipole_eV": "How far joining raises the film's levels against the substrate's, from where a common vacuum level puts them."}, "search": ["the learned potential PET-MAD, with D3's dispersion, relaxed 32 placings, and has a work of separation of 0.86 J/m² for this one", "GaSb ends, before relaxing and in one cell of its face, in GaSb, GaSb at 2.2 Å", "Ba₂TiO₄ ends, before relaxing and in one cell of its face, in O₂, O₂ at 1.2 Å, Ba₄Ti₂ at 1.5 Å, O₂ at 1.8 Å (the cut goes through a plane of O₄, and leaves it partly filled, with O₂)"], "other_endings": [], "bonding": "shortest distance across 1.88 Å (O–Ga, the film's atom first); contacts within 1.17 times their covalent radii and 0.7 Å of both atoms' shortest: O–Ga 2.5 per nm² at 1.88–1.92 Å, Ba–Sb 6.3 per nm² at 3.52–4.02 Å, Ba–Ga 1.3 per nm² at 3.91 Å", "structure": {"cell_A": [[4.32, 6.11, 0.0], [-8.64, 6.11, 0.0], [0.0, 0.0, 56.0]], "symbols": "Ga Sb Ga Sb Ga Sb Ga Sb Ga Sb Ga Sb Ga Sb Ga Sb Ga Sb Ga Sb Ga Sb Ga Sb Ga Sb Ga Sb Ga Sb Ga Sb Ga Sb Ga Sb Ga Sb Ga Sb Ga Sb Ga Sb Ga Sb Ga Sb Ga Sb Ga Sb Ga Sb Ga Sb Ga Sb Ga Sb Ga Sb Ga Sb Ga Sb O O O O Ba Ba Ti Ti Ba Ba O O O O O O O O Ba Ba Ti Ti Ba Ba O O O O O O O O Ba Ba Ti Ti Ba Ba O O O O O O O O Ba Ba Ti Ti Ba Ba O O O O O O O O Ba Ba Ti Ti Ba Ba O O O O O O O O Ba Ba Ti Ti Ba Ba O O O O", "substrate_atoms": 66, "positions_from_the_learned_potential_A": [[-0.01, 6.57, 7.97], [-2.17, 7.85, 7.19], [-2.16, 9.14, 9.52], [-4.32, 4.57, 9.65], [-4.32, 6.12, 11.79], [-2.16, 7.66, 11.76], [-2.16, 9.16, 13.94], [-4.32, 10.69, 13.94], [-4.32, 6.11, 16.1], [-2.16, 7.64, 16.1], [-2.16, 9.16, 18.26], [-4.32, 10.69, 18.26], [-4.32, 6.11, 20.42], [-2.16, 7.64, 20.42], [-2.16, 9.16, 22.58], [-4.32, 10.69, 22.58], [-4.32, 6.1, 24.77], [-2.15, 7.62, 24.7], [-2.13, 9.14, 26.83], [-4.33, 10.61, 26.77], [-4.22, 6.19, 29.05], [-2.23, 7.93, 29.09], [-4.33, 6.57, 7.97], [-6.49, 7.85, 7.19], [-6.48, 9.14, 9.52], [-4.32, 10.68, 9.65], [0.0, 0.01, 11.79], [-6.48, 7.66, 11.76], [-6.48, 9.16, 13.94], [0.0, 4.58, 13.94], [0.0, 0.0, 16.1], [-6.48, 7.64, 16.1], [2.16, 3.05, 18.26], [0.0, 4.58, 18.26], [0.0, 0.0, 20.42], [-6.48, 7.64, 20.42], [-6.48, 9.16, 22.58], [0.0, 4.58, 22.58], [-0.02, 0.03, 24.7], [-6.49, 7.64, 24.75], [2.11, 3.01, 26.97], [-0.01, 4.6, 26.97], [0.02, 0.34, 28.45], [-6.47, 7.68, 29.21], [-0.01, 0.46, 7.97], [-2.17, 1.74, 7.19], [-2.16, 3.03, 9.52], [0.0, 4.57, 9.65], [0.0, 6.12, 11.79], [-2.16, 1.55, 11.76], [-2.16, 3.05, 13.94], [-4.32, 4.58, 13.94], [0.0, 6.11, 16.1], [2.16, 7.64, 16.1], [-2.16, 3.05, 18.26], [-4.32, 4.58, 18.26], [0.0, 6.11, 20.42], [2.16, 7.64, 20.42], [-2.16, 3.05, 22.58], [-4.32, 4.58, 22.58], [0.01, 6.08, 24.77], [-2.17, 1.55, 24.75], [-2.15, 3.05, 26.96], [-4.31, 4.58, 26.93], [-0.13, 6.36, 28.99], [-2.11, 1.6, 29.2], [-3.08, 10.33, 48.81], [-6.92, 8.35, 48.68], [-0.83, 3.62, 47.68], [-3.7, 7.43, 48.06], [-1.71, 5.96, 47.39], [-5.87, 6.16, 47.79], [0.31, 2.22, 47.57], [-2.98, 9.04, 47.57], [3.06, 4.48, 48.34], [-3.01, 2.25, 47.11], [-0.73, 0.71, 47.58], [-1.29, 8.69, 47.01], [-3.95, 9.81, 46.21], [1.07, 2.23, 45.91], [0.29, 6.22, 45.88], [-3.11, 4.49, 45.8], [-5.65, 5.85, 45.0], [-1.97, 1.69, 44.7], [-8.42, 6.07, 44.71], [-0.57, 3.79, 44.51], [-3.93, 5.49, 44.52], [1.18, 6.49, 44.33], [-1.54, 9.02, 44.37], [-5.42, 8.59, 44.32], [-3.04, 7.02, 44.29], [2.05, 4.96, 43.9], [-0.02, 6.88, 43.03], [-3.98, 4.6, 42.92], [-3.56, 10.22, 42.89], [1.12, 1.84, 42.79], [-0.93, 3.71, 41.83], [-4.48, 7.76, 41.6], [-2.12, 6.23, 41.53], [-5.99, 5.8, 41.45], [-0.02, 2.19, 41.42], [-3.6, 9.3, 41.32], [1.8, 4.87, 41.29], [-3.42, 2.57, 41.22], [-1.19, 0.86, 41.14], [-1.84, 9.02, 40.91], [-4.35, 10.24, 39.96], [0.85, 2.56, 39.86], [-0.04, 6.36, 39.82], [-3.5, 4.79, 39.73], [-6.0, 6.03, 38.76], [-2.32, 1.94, 38.54], [-0.1, 0.24, 38.45], [-0.99, 4.04, 38.38], [-4.24, 5.73, 38.36], [0.82, 6.73, 38.26], [-1.84, 9.23, 38.22], [-5.72, 8.8, 38.15], [-3.36, 7.26, 38.08], [1.72, 5.21, 37.84], [-0.32, 7.09, 36.89], [-4.28, 4.81, 36.79], [-3.85, 10.43, 36.76], [0.82, 2.05, 36.66], [-1.26, 3.9, 35.78], [-4.97, 8.18, 35.28], [-2.41, 6.39, 35.38], [-6.28, 6.05, 35.34], [-0.35, 2.41, 35.31], [-3.8, 9.54, 35.18], [1.47, 5.09, 35.18], [-3.72, 2.79, 35.17], [-1.54, 1.13, 34.95], [-2.05, 9.05, 34.96], [-4.15, 10.65, 33.78], [0.51, 2.71, 33.72], [-0.58, 5.91, 33.55], [-3.89, 5.06, 33.57], [-6.22, 6.38, 32.63], [0.57, 8.25, 32.4], [-0.16, 0.59, 32.37], [-1.97, 4.02, 31.9], [-4.45, 6.21, 32.29], [0.45, 6.44, 32.19], [-1.78, 9.46, 32.22], [-5.94, 9.18, 32.39], [-3.69, 7.81, 32.4], [1.97, 5.55, 32.52], [-0.31, 5.61, 30.71], [-4.11, 5.27, 30.72]], "relaxed_positions_A": [[-0.01, 6.57, 7.97], [-2.17, 7.85, 7.19], [-2.16, 9.14, 9.52], [-4.32, 4.57, 9.65], [-4.32, 6.12, 11.79], [-2.16, 7.66, 11.76], [-2.16, 9.16, 13.94], [-4.32, 10.69, 13.94], [-4.32, 6.11, 16.1], [-2.16, 7.64, 16.1], [-2.16, 9.16, 18.26], [-4.32, 10.69, 18.26], [-4.32, 6.11, 20.42], [-2.16, 7.64, 20.42], [-2.16, 9.16, 22.58], [-4.32, 10.69, 22.58], [-4.31, 6.09, 24.77], [-2.15, 7.62, 24.7], [-2.13, 9.13, 26.83], [-4.34, 10.59, 26.77], [-4.24, 6.18, 29.05], [-2.24, 7.91, 29.1], [-4.33, 6.57, 7.97], [-6.49, 7.85, 7.19], [-6.48, 9.14, 9.52], [-4.32, 10.68, 9.65], [0.0, 0.01, 11.79], [-6.48, 7.66, 11.76], [-6.48, 9.16, 13.94], [0.0, 4.58, 13.94], [0.0, 0.0, 16.1], [-6.48, 7.64, 16.1], [2.16, 3.05, 18.26], [0.0, 4.58, 18.26], [0.0, 0.0, 20.42], [-6.48, 7.64, 20.42], [-6.48, 9.16, 22.58], [0.0, 4.58, 22.58], [-0.03, 0.03, 24.69], [-6.48, 7.63, 24.75], [2.09, 3.01, 26.94], [-0.01, 4.62, 26.97], [-0.0, 0.31, 28.45], [-6.49, 7.68, 29.2], [-0.01, 0.46, 7.97], [-2.17, 1.74, 7.19], [-2.16, 3.03, 9.52], [0.0, 4.57, 9.65], [0.0, 6.12, 11.79], [-2.16, 1.55, 11.76], [-2.16, 3.05, 13.94], [-4.32, 4.58, 13.94], [0.0, 6.11, 16.1], [2.16, 7.64, 16.1], [-2.16, 3.05, 18.26], [-4.32, 4.58, 18.26], [0.0, 6.11, 20.42], [2.16, 7.64, 20.42], [-2.16, 3.05, 22.58], [-4.32, 4.58, 22.58], [0.01, 6.08, 24.76], [-2.18, 1.55, 24.75], [-2.14, 3.05, 26.93], [-4.31, 4.57, 26.94], [-0.11, 6.37, 28.98], [-2.12, 1.62, 29.19], [-3.08, 10.34, 48.8], [-6.91, 8.36, 48.66], [-0.83, 3.63, 47.67], [-3.7, 7.45, 48.04], [-1.7, 5.98, 47.37], [-5.86, 6.18, 47.78], [0.32, 2.24, 47.55], [-2.98, 9.05, 47.56], [3.07, 4.5, 48.33], [-3.0, 2.27, 47.1], [-0.73, 0.73, 47.56], [-1.28, 8.71, 47.0], [-3.95, 9.82, 46.19], [1.08, 2.24, 45.89], [0.29, 6.24, 45.87], [-3.11, 4.51, 45.79], [-5.65, 5.87, 44.99], [-1.96, 1.7, 44.69], [-8.42, 6.08, 44.69], [-0.57, 3.8, 44.5], [-3.92, 5.51, 44.5], [1.18, 6.51, 44.32], [-1.54, 9.03, 44.36], [-5.42, 8.61, 44.3], [-3.03, 7.04, 44.27], [2.06, 4.98, 43.89], [-0.02, 6.9, 43.01], [-3.98, 4.61, 42.9], [-3.55, 10.23, 42.88], [1.13, 1.86, 42.77], [-0.92, 3.72, 41.82], [-4.47, 7.78, 41.58], [-2.12, 6.25, 41.51], [-5.99, 5.82, 41.44], [-0.02, 2.2, 41.41], [-3.6, 9.31, 41.3], [1.8, 4.89, 41.28], [-3.42, 2.59, 41.21], [-1.19, 0.88, 41.13], [-1.84, 9.03, 40.89], [-4.34, 10.25, 39.94], [0.85, 2.58, 39.84], [-0.04, 6.37, 39.81], [-3.5, 4.81, 39.71], [-5.99, 6.04, 38.75], [-2.32, 1.96, 38.52], [-0.1, 0.25, 38.44], [-0.99, 4.06, 38.37], [-4.23, 5.75, 38.34], [0.83, 6.75, 38.24], [-1.84, 9.24, 38.21], [-5.71, 8.82, 38.14], [-3.35, 7.28, 38.06], [1.73, 5.23, 37.82], [-0.32, 7.11, 36.88], [-4.28, 4.82, 36.77], [-3.85, 10.45, 36.74], [0.83, 2.07, 36.64], [-1.26, 3.93, 35.77], [-4.96, 8.2, 35.3], [-2.42, 6.41, 35.35], [-6.27, 6.06, 35.33], [-0.34, 2.43, 35.3], [-3.79, 9.55, 35.17], [1.46, 5.1, 35.16], [-3.71, 2.79, 35.16], [-1.52, 1.14, 34.97], [-2.04, 9.06, 34.99], [-4.14, 10.65, 33.75], [0.51, 2.73, 33.7], [-0.58, 5.94, 33.54], [-3.9, 5.05, 33.58], [-6.22, 6.39, 32.64], [0.59, 8.27, 32.41], [-0.15, 0.6, 32.35], [-1.95, 4.05, 31.89], [-4.45, 6.21, 32.3], [0.46, 6.46, 32.19], [-1.76, 9.47, 32.22], [-5.93, 9.19, 32.38], [-3.67, 7.79, 32.47], [1.98, 5.56, 32.54], [-0.3, 5.63, 30.71], [-4.11, 5.27, 30.73]], "largest_force_eV_per_A": 0.07}, "notes_on_the_results": {"warnings": ["Ba₂TiO₄'s bare levels, and so the dipole, are those of its partly filled plane, and may be far from a real surface's. So may the line-up, where the crystals hardly bond.", "The joined cell has rearranged, moving an atom of O in Ba₂TiO₄ by 1.7 Å, and another search could end elsewhere.", "Alone, the slab of Ba₂TiO₄ has rearranged, moving an atom of Ba by 1.3 Å. Its bare levels are that slab's, and the work is measured against it."]}, "run_times": ["structure search with the learned potential PET-MAD and D3 (150 atoms): 321 s on 16 vCPUs (Intel Xeon).", "r²SCAN+rVV10 potentials and edges of a bulk crystal in our DFT code, 2 runs (2 to 28 atoms): 4 to 15 s each on 16 vCPUs (AMD EPYC).", "HSE06 band edges of a bulk crystal in our DFT code (2 atoms): 8 s on 16 vCPUs (AMD EPYC).", "HSE06 band edges of a bulk crystal in our DFT code (28 atoms): 9 s on 60 vCPUs (AMD EPYC).", "r²SCAN+rVV10 relaxation of a slab in our DFT code, 3 runs (66 to 150 atoms): 49 to 497 s each on 16 vCPUs (AMD EPYC, Intel Xeon).", "r²SCAN+rVV10 single point of a slab in our DFT code, 3 runs (66 to 150 atoms): 42 to 287 s each on 16 vCPUs (AMD EPYC)."]}